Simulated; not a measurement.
{"film": "amorphous In–Ga–Zn oxide (In:Ga:Zn = 1:3:6)", "defect": "an added H₂ molecule", "series": "H₂ molecules in amorphous In–Ga–Zn oxide (In:Ga:Zn = 1:3:6), from site to site", "method": "Plane-wave PAW DFT in our DFT code, at the one k-point (¼, ¼, ¼) and at the film's own fixed lattice. r²SCAN found the structures, with the middle of a smooth cutoff at 330 eV in the searches and then at 540 eV. HSE06, DD-PBE0 and HISS are single points at those structures, at 510 eV. DD-PBE0 has 1/ε∞ = 0.288 of exact exchange, by the film's calculated ε∞, and HISS is a double range-separated hybrid. An even number of electrons was relaxed without spin, and then tested for a lower magnetic state in r²SCAN, but in the hybrids only at saddles with a narrow gap. \"HSE06, relaxed\" is no single point, but has each structure converged again in HSE06. At each charge DFT relaxed starting structures about the site, and for a full shell that stayed there a learned potential proposed more. The lowest form at the site was taken, which needn't be the lowest in the cell. Where hops were searched, it then settled, step by step, into any lower minimum that it reaches with its electrons kept, either over less than 0.2 eV or, if that minimum is no hop away, by a way no higher than its lowest hop. Values are for the settled form unless they say otherwise. Only intact H₂ was searched, and a split pair may lie lower. Its turning is treated as a harmonic vibration, which is crude in a wide void. A hop moves an O or H by over 1.5 Å to another site, or changes what an H is bonded to. It keeps any trapped electrons at every minimum and saddle on its way, and in r²SCAN has a barrier back of at least 0.15 eV. Its barrier is r²SCAN's highest saddle over the start, with no zero-point energy or correction for images. Where it has several, those within 0.1 eV of that one were tested too, and some lower ones, as where its prefactor is large. Its rate adds the waiting time over any of them that lengthens the wait by a quarter or more in some method. An untested one may still be the slowest. A rate is along that one way, and counts no time in any minimum but the start. A hop's end may fall further. A single hop may be undone, so these aren't the activation energies of diffusion. Climbing-image nudged elastic bands (NEBs) ran towards the likeliest neighbouring minima. A saddle was sought at each hump, and any that converged was relaxed down both sides, until saddles, or NEBs with no hump, joined the two ends, or a few rounds had run. The lowest hops found are given, with each sort of end in turn. Rates are from harmonic transition-state theory with quantum modes and no thermal expansion, times Skodje and Truhlar's tunnelling factor for a parabolic barrier. A prefactor is one saddle's rate divided by exp(−barrier/kT), so it includes the zero-point energy, which the barrier leaves out. Every method's rate has r²SCAN's prefactor, in which any other mode within 15 cm⁻¹ of zero counts as 15. The modes are the whole cell's, at the lower cutoff. Structures and charges are r²SCAN's. In, Ga and Zn count as bonded to O within 2.65, 2.35 and 2.5 Å, and to H within 2.45, 2.2 and 2.25. A bond to O is broken or made if it passes that by 0.15 Å on both sides. Coordinates are in Å from the O, the vacant site, the H or the middle of two H.", "film's_making": "The film is modelled by 8 cubic, periodic and stoichiometric cells of 154 atoms, with no surface and no hydrogen of their own. A learned potential cooled each from a melt, at 10 K/ps from 1,900 to 700 K, at no pressure. r²SCAN relaxed the cells to zero pressure, though a cube keeps a shear stress of about 1 GPa, and aged them: it put a vacancy (neutral, and +2) or a proton at each O, or a hydride beside each metal atom, relaxed, undid that and relaxed again, and kept any form that was over 0.04 eV lower with no O–O or metal–metal bond. A wider search can still find lower ones. A sputtered or ALD film isn't made so, and its structure may differ.", "known_errors": "At 34 sites r²SCAN's search was repeated with twice the effort and another seed. Of their 50 lowest barriers, 37 stayed within 0.05 eV. The rest moved by a median of 24%, and three several-fold, mostly as the defect began in another form. At the full cutoff and with opposite finite differences, 12 hops' r²SCAN prefactors moved by 0.08 of a decade (root mean square; 20%), but the harmonic approximation itself wasn't tested. Converged again in cells eight times as large, in r²SCAN at the lower cutoff, 61 barriers moved by 0.10 eV (root mean square; 12% of their mean), and most where the defect rearranges the film widely. Nine more had saddles whose filled level lay over r²SCAN's conduction edge or within 0.3 eV of it, and at least four of those ionised. Even with their electrons kept at the defect, the nine fell by 25% on average (17% in HSE06 at those structures), and two by over 75%. At the same structures, 31 r²SCAN barriers differed in VASP by 0.05 eV (root mean square; 6%). Against the RPA at the same structures, 36 barriers of defects with H were on average 12% lower in r²SCAN, and 7 to 8% in HSE06 and DD-PBE0, while HISS's scattered by 12%. For 24 of bare vacancies, the root mean square difference was 5% in HSE06 and DD-PBE0, 10% in r²SCAN and 14% in HISS.", "lab_check": "We found no measured barrier or rate that is known to be this defect's, so these values are unchecked. Models of films' anneals and transistors' drift that were built on like calculations have missed their tests against measurements.", "cell": {"atoms": "In7 Ga21 Zn42 O84", "side_Å": 12.47, "film's_density_g/cm³": 5.44}, "site": "cell 4, site 123, an O that was chosen beside its cell's widest void", "charges": [{"charge": "0", "start": {"hydrogen_is": "H₂", "hydrogen": [{"nearest_O_Å": 2.645, "other_H_Å": 0.752, "Bader_charge_e": -0.04}, {"nearest_O_Å": 2.36, "other_H_Å": 0.752, "Bader_charge_e": 0.02}]}, "search": "33 relaxations at neighbouring places, 27 NEBs and 28 saddles", "hops": [{"hop": "from H₂ to one H on metal and a hydroxyl", "saddles_on_the_way": 1, "H_moves_Å": [1.13, 1.65], "film's_change": {"furthest_move": "Zn by 0.75 Å", "move_over_0.5_Å": "2 Zn and 1 O", "bonds_broken": "2 In–O and 1 Ga–O", "bonds_made": "1 In–O"}, "saddle": {"its_unstable_mode_moves_most": "H", "hydrogen": [{"nearest_O_Å": 2.297, "its_metals": "Zn at 1.87 Å (4 O)", "other_H_Å": 0.899, "Bader_charge_e": -0.35}, {"nearest_O_Å": 1.404, "next_O_Å": 3.07, "between_those_O_Å": 3.49, "nearest_O's_metals": "Zn at 1.93 Å (4 O), Zn at 2.05 Å (4 O), In at 2.11 Å (6 O)", "other_H_Å": 0.899, "Bader_charge_e": 0.33}], "atoms_within_3.5_Å_of_the_moving_H_xyz": "H 0.00 0.00 0.00; H 0.59 -0.61 -0.28; O -0.91 1.04 0.26; Zn 1.85 -0.36 -1.64; In -0.43 2.00 -1.55; Zn -2.71 0.40 0.49; Zn 2.43 1.74 0.48; Zn -1.14 1.83 2.13; O 1.22 1.32 -2.49; O -1.44 0.12 -2.78; O 1.23 3.12 -0.07; Ga -0.81 -1.63 -2.93; O -0.20 0.67 3.38; O 3.34 0.61 -0.71", "imaginary_wavenumber_cm⁻¹": 548}, "end": {"hydrogen_is": "one H on metal and a hydroxyl", "hydrogen": [{"nearest_O_Å": 2.539, "its_metals": "Zn at 1.61 Å (4 O)", "other_H_Å": 1.685, "Bader_charge_e": -0.45}, {"nearest_O_Å": 0.981, "next_O_Å": 2.96, "between_those_O_Å": 3.16, "nearest_O's_metals": "Zn at 1.97 Å (4 O), In at 2.18 Å (6 O), Zn at 2.26 Å (5 O)", "other_H_Å": 1.685, "Bader_charge_e": 0.58}]}, "end_over_the_start_eV": {"r²SCAN": -0.2, "HSE06": -0.31, "DD-PBE0": -0.34, "HISS": -0.42, "HSE06, relaxed": -0.28}, "barrier_eV": {"r²SCAN": 0.27, "HSE06": 0.23, "DD-PBE0": 0.23, "HISS": 0.24, "HSE06, relaxed": 0.26}, "barrier's_range_across_methods": {"eV": 0.04, "percent_of_their_mean": 16}, "zero-point_change_eV": 0.02, "rates": {"100 °C": {"prefactor_THz": 0.49, "log10_of_the_rate_per_second": {"r²SCAN": 8.0, "HSE06": 8.6, "DD-PBE0": 8.6, "HISS": 8.5, "HSE06, relaxed": 8.2}, "range_in_decades": 0.5, "H's_rate_over_D's": 2.0}, "250 °C": {"prefactor_THz": 0.33, "log10_of_the_rate_per_second": {"r²SCAN": 8.9, "HSE06": 9.3, "DD-PBE0": 9.3, "HISS": 9.2, "HSE06, relaxed": 9.0}, "range_in_decades": 0.4, "H's_rate_over_D's": 1.9}, "400 °C": {"prefactor_THz": 0.25, "log10_of_the_rate_per_second": {"r²SCAN": 9.4, "HSE06": 9.7, "DD-PBE0": 9.7, "HISS": 9.6, "HSE06, relaxed": 9.5}, "range_in_decades": 0.3, "H's_rate_over_D's": 1.8}}}, {"hop": "from H₂ to one H on metal and a hydroxyl", "saddles_on_the_way": 1, "H_moves_Å": [1.59, 1.13], "film's_change": {"furthest_move": "Zn by 0.72 Å", "move_over_0.5_Å": "1 Zn", "bonds_broken": "1 Zn–O"}, "saddle": {"its_unstable_mode_moves_most": "H", "hydrogen": [{"nearest_O_Å": 1.371, "next_O_Å": 2.67, "between_those_O_Å": 2.92, "nearest_O's_metals": "Zn at 2.01 Å (4 O), In at 2.08 Å (5 O), Zn at 2.13 Å (4 O)", "its_metals": "Zn at 1.98 Å (3 O)", "other_H_Å": 0.932, "Bader_charge_e": 0.33}, {"nearest_O_Å": 2.294, "its_metals": "Zn at 1.83 Å (3 O)", "other_H_Å": 0.932, "Bader_charge_e": -0.35}], "atoms_within_3.5_Å_of_the_moving_H_xyz": "H 0.00 0.00 0.00; H -0.76 0.53 0.09; O 1.16 -0.65 -0.34; Zn -0.06 1.51 -1.29; O 1.42 2.26 -0.19; In 0.57 -1.50 -2.15; O -0.75 0.20 -2.66; Zn 2.67 0.81 0.03; Zn 1.96 -1.79 1.10; O -0.83 -2.81 -1.18", "imaginary_wavenumber_cm⁻¹": 810}, "end": {"hydrogen_is": "one H on metal and a hydroxyl", "hydrogen": [{"nearest_O_Å": 0.975, "next_O_Å": 2.83, "between_those_O_Å": 3.0, "nearest_O's_metals": "Zn at 2.03 Å (4 O), In at 2.12 Å (5 O)", "other_H_Å": 1.838, "Bader_charge_e": 0.57}, {"nearest_O_Å": 2.671, "its_metals": "Zn at 1.60 Å (3 O)", "other_H_Å": 1.838, "Bader_charge_e": -0.42}]}, "end_over_the_start_eV": {"r²SCAN": -0.07, "HSE06": -0.15, "DD-PBE0": -0.19, "HISS": -0.3}, "barrier_eV": {"r²SCAN": 0.53, "HSE06": 0.5, "DD-PBE0": 0.49, "HISS": 0.45, "HSE06, relaxed": 0.53}, "barrier's_range_across_methods": {"eV": 0.08, "percent_of_their_mean": 16}, "zero-point_change_eV": 0.06, "rates": {"100 °C": {"prefactor_THz": 0.081, "log10_of_the_rate_per_second": {"r²SCAN": 3.8, "HSE06": 4.1, "DD-PBE0": 4.3, "HISS": 4.8, "HSE06, relaxed": 3.8}, "range_in_decades": 1.1, "H's_rate_over_D's": 2.3}, "250 °C": {"prefactor_THz": 0.058, "log10_of_the_rate_per_second": {"r²SCAN": 5.7, "HSE06": 5.9, "DD-PBE0": 6.1, "HISS": 6.4, "HSE06, relaxed": 5.7}, "range_in_decades": 0.8, "H's_rate_over_D's": 2.1}, "400 °C": {"prefactor_THz": 0.045, "log10_of_the_rate_per_second": {"r²SCAN": 6.7, "HSE06": 6.9, "DD-PBE0": 7.0, "HISS": 7.3, "HSE06, relaxed": 6.7}, "range_in_decades": 0.6, "H's_rate_over_D's": 2.0}}, "notes": ["At the end, relaxing in HSE06 led to another structure, with a move of 0.7 Å, so that has no value."]}, {"hop": "H₂ moves to another place", "saddles_on_the_way": 1, "H_moves_Å": [5.3, 5.41], "film's_change": {"furthest_move": "O by 0.17 Å"}, "saddle": {"its_unstable_mode_moves_most": "H", "hydrogen": [{"nearest_O_Å": 2.185, "its_metals": "Zn at 2.20 Å (4 O)", "other_H_Å": 0.753, "Bader_charge_e": -0.04}, {"nearest_O_Å": 1.945, "its_metals": "Zn at 2.05 Å (4 O)", "other_H_Å": 0.753, "Bader_charge_e": 0.03}], "atoms_within_3.5_Å_of_the_moving_H_xyz": "H 0.00 0.00 0.00; H -0.29 -0.69 -0.07; O -0.46 1.08 1.84; Zn 1.14 -1.20 -1.45; Zn 1.31 0.19 1.86; O 2.26 -0.41 0.12; Ga -1.98 0.19 1.30; O -2.33 0.18 -0.52; O -0.35 -2.47 -0.86; Zn -1.33 0.14 -2.37; O 0.47 -0.16 -2.90; O -2.34 -1.57 1.95; Zn 3.21 0.98 -0.87", "imaginary_wavenumber_cm⁻¹": 223}, "end": {"hydrogen_is": "H₂", "hydrogen": [{"nearest_O_Å": 2.131, "other_H_Å": 0.749, "Bader_charge_e": 0.0}, {"nearest_O_Å": 2.075, "other_H_Å": 0.749, "Bader_charge_e": -0.02}]}, "end_over_the_start_eV": {"r²SCAN": 0.55, "HSE06": 0.58, "DD-PBE0": 0.56, "HISS": 0.54, "HSE06, relaxed": 0.58}, "barrier_eV": {"r²SCAN": 1.0, "HSE06": 1.03, "DD-PBE0": 1.01, "HISS": 1.01, "HSE06, relaxed": 1.05}, "barrier's_range_across_methods": {"eV": 0.06, "percent_of_their_mean": 6}, "zero-point_change_eV": 0.09, "rates": {"100 °C": {"prefactor_THz": 0.019, "log10_of_the_rate_per_second": {"r²SCAN": -3.2, "HSE06": -3.6, "DD-PBE0": -3.4, "HISS": -3.4, "HSE06, relaxed": -3.9}, "range_in_decades": 0.8, "H's_rate_over_D's": 0.9}, "250 °C": {"prefactor_THz": 0.028, "log10_of_the_rate_per_second": {"r²SCAN": 0.8, "HSE06": 0.5, "DD-PBE0": 0.7, "HISS": 0.7, "HSE06, relaxed": 0.3}, "range_in_decades": 0.5, "H's_rate_over_D's": 1.1}, "400 °C": {"prefactor_THz": 0.034, "log10_of_the_rate_per_second": {"r²SCAN": 3.1, "HSE06": 2.8, "DD-PBE0": 2.9, "HISS": 2.9, "HSE06, relaxed": 2.6}, "range_in_decades": 0.4, "H's_rate_over_D's": 1.2}}}]}], "note_on_the_runs": "A run of rough relaxations has up to four, with the time of all and the steps of the longest.", "run_times": ["rough r²SCAN relaxations of a search, in our DFT code, 9 runs (156 atoms): 202 to 582 s each on 8 vCPUs (AMD EPYC).", "rough r²SCAN bands, with their saddles and descents, in our DFT code, 27 runs (156 atoms): 179 to 2,531 s each on 8 vCPUs (AMD EPYC, Intel Xeon).", "r²SCAN saddle search and single point, in our DFT code, 3 runs (156 atoms): 253 to 300 s each on 8 vCPUs (AMD EPYC).", "single points in HSE06, DD-PBE0, HISS, with the search for lower states, in our DFT code, 6 runs (156 atoms): 34 to 50 s each on one H200.", "HSE06 saddle search and single point, in our DFT code, 3 runs (156 atoms): 24 to 29 s each on one H200.", "r²SCAN relaxation and single point, in our DFT code, 3 runs (156 atoms): 210 to 286 s each on 8 vCPUs (AMD EPYC).", "HSE06 relaxation and single point, in our DFT code, 3 runs (156 atoms): 20 to 25 s each on one H200.", "the whole cell's rough r²SCAN force constants, by finite differences, in our DFT code, 4 runs (156 atoms): 139 to 152 s each on one H200."]}